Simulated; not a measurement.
{"formula": "Mn6AlSi", "space_group": "P4/mmm", "property": "magnetic ground state among collinear orders", "method": {"name": "r²SCAN", "program": "dft", "known_error": "On metals of V to Ni other than oxides and halides in our tests, it told rightly whether a magnet has a net moment or is an antiferromagnet in 82 of 96, made strong magnets' net moments 14% too large on average, and gave moments to 13 of 22 that have no magnetic order. Its competing phases and elements may have used any of our builds. Put on one zero, their energies agreed within 0.13 meV per atom in nine of ten, but about one magnetic run in fifty ended in another state."}, "notes": ["The moments are spins alone, and a site's is that within a sphere whose radius is about 0.4 of its atom's shortest bond.", "A label such as Mn1 counts that element's sites, in the structure's order.", "Moments that are too large can reverse the polarisation's sign, as they do in iron.", "In our tests r²SCAN made most magnetic metals' net moments too large, a few by over half. A weak moment can be several times too large, and even a large one may not be real.", "r²SCAN's large moments on Mn made several metals' volumes over 5% too large in our tests."], "caution": "Some of these results are doubtful; see the notes after them.", "structure": {"cell": {"a": 3.698, "c": 7.65}, "sites": [["Mn", "1a", 0, 0, 0], ["Mn", "1b", 0, 0, 0.5], ["Mn", "4i", 0, 0.5, 0.2557], ["Al", "1c", 0.5, 0.5, 0], ["Si", "1d", 0.5, 0.5, 0.5]], "relaxed_in": "r²SCAN", "starting_structure": "a guess, made by putting other elements into another crystal's structure, and relaxing or resizing it with learned potentials"}, "values": {"magnetic_order": "ferrimagnetic", "kind_of_order_is_decided_in_this_method": false, "net_moment_μB_per_formula_unit": 0.18, "magnetisation_T": 0.021, "site_moments_μB": {"Mn1": -2.66, "Mn2": 2.64, "Mn3": [3.36, -3.3], "Al": 0.06, "Si": -0.04}, "spin_polarisation_at_fermi_level_percent": -15, "list_of_orders": [{"order": "the ground state's order (spins opposed in all of the Mn3–Mn3 pairs at 2.61 Å, half of the Mn2–Mn3 pairs at 2.63 Å, half of the Mn1–Mn3 pairs at 2.69 Å and all of the Mn1–Mn2 pairs at 3.83 Å)", "energy_meV_per_magnetic_atom": -120}, {"order": "spins opposed in all of the Mn3–Mn3 pairs at 2.61 Å, half of the Mn2–Mn3 pairs at 2.63 Å, half of the Mn1–Mn3 pairs at 2.69 Å and none of the Mn1–Mn2 pairs at 3.83 Å", "energy_meV_per_magnetic_atom": -114}, {"order": "spins opposed in none of the Mn3–Mn3 pairs at 2.61 Å, half of the Mn2–Mn3 pairs at 2.63 Å, half of the Mn1–Mn3 pairs at 2.69 Å and all of the Mn1–Mn2 pairs at 3.83 Å", "energy_meV_per_magnetic_atom": -96}, {"order": "parallel spins", "energy_meV_per_magnetic_atom": 0}]}, "ground_state": {"method": "r²SCAN", "program": "dft", "energy_above_hull_meV_per_atom": 48}, "notes_on_the_results": {"notes": ["By their coarse meshes of k-points, the list's energies can be several meV off.", "The polarisation is averaged over about 0.1 eV, and is negative since it favours the minority spin.", "The magnetic order is undecided, since the lowest states are too close to rank with confidence. One of them has a net moment of 3.2 μB per formula unit, and the values are for another. Spins are opposed in all of the Mn3–Mn3 pairs at 2.61 Å and in half of the Mn2–Mn3 pairs at 2.63 Å.", "This is the lowest state found from 30 collinear starts. The list's distances and energies, per Mn, are from rougher runs with fewer k-points, on one structure close to the final one. With the two compared states relaxed and with the full k-points, this state lies 112 meV per Mn below parallel spins. The list leaves out further states, from −94 up.", "In its magnetic order, a distortion shifts atoms by up to 0.02 Å, which is averaged out in the structure that is given."]}}